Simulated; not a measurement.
{"series": "Ordered monolayers: R = octyl; bare AlN(10-10); 2.59 molecules per nm²", "what_changes": "the head", "about": "These values are gathered from the members' own records, and the series may have further members that aren't given here. A pair of members is compared in the methods that have both. The methods disagree on it if two put it in opposite orders, each by more than any stated margin, and it's otherwise too close to tell if one is within that margin. Signs are counted likewise. A percentage is null where the mean size is within the margin. Agreement between methods doesn't show that they're right.", "quantities": [{"quantity": "the energy of the equation, per molecule, in eV", "methods_and_checks": ["Plane-wave PAW DFT in VASP 6.6.1, at 0 K with no vibrations. rev-vdW-DF2 relaxed the structures, and r²SCAN+rVV10, optB88-vdW and BEEF-vdW are single points on those. These calculations missed our marks against measured monolayers, as their changes of work function are off by 69 to 87%, mostly too negative, and their energies are unchecked. A second, harder search of 55 random layers found a packing over 0.1 eV lower for 3 of them, by up to 0.3 eV (16%). It moved their changes of work function, which depend strongly on the packing, by about 0.14 eV (12%) on average, and by up to 1.6 eV."], "members": [{"member": "R–COOH → RCOO* + H*", "rev-vdW-DF2": -5.06, "r²SCAN+rVV10": -5.35, "optB88-vdW": -5.42, "BEEF-vdW": -4.83}, {"member": "R–NH₂ → RNH₂*", "note": "Protons moved as it relaxed. In each cell the molecules have given 2 to the face, where by the equation they give none. The values are of the relaxed structure.", "rev-vdW-DF2": -3.1, "r²SCAN+rVV10": -3.23, "optB88-vdW": -3.39, "BEEF-vdW": -2.8}, {"member": "R–OH → RO* + H*", "rev-vdW-DF2": -3.7, "r²SCAN+rVV10": -3.93, "optB88-vdW": -4.04, "BEEF-vdW": -3.39}, {"member": "R–SH → RS* + H*", "rev-vdW-DF2": -3.59, "r²SCAN+rVV10": -3.76, "optB88-vdW": -3.87, "BEEF-vdW": -3.27}, {"member": "R–SO₃H → RSO₃* + H*", "rev-vdW-DF2": -5.46, "r²SCAN+rVV10": -5.79, "optB88-vdW": -5.87, "BEEF-vdW": -5.17}], "agreement": {"margin": 0.1, "all methods": {"on_each_member's_sign": {"agree": 5, "disagree": 0}, "on_each_pair's_order": {"agree": 10, "disagree": 0}}, "r²SCAN+rVV10 against rev-vdW-DF2": {"on_each_member's_sign": {"agree": 5, "disagree": 0}, "on_each_pair's_order": {"agree": 10, "disagree": 0}, "mean_difference": -0.23, "mean_absolute_difference_as_percent_of_the_mean_size": 5.5, "mean_absolute_difference_in_changes_between_members_as_percent_of_their_mean_size": 8.4}, "optB88-vdW against rev-vdW-DF2": {"on_each_member's_sign": {"agree": 5, "disagree": 0}, "on_each_pair's_order": {"agree": 10, "disagree": 0}, "mean_difference": -0.336, "mean_absolute_difference_as_percent_of_the_mean_size": 8.0, "mean_absolute_difference_in_changes_between_members_as_percent_of_their_mean_size": 5.3}, "BEEF-vdW against rev-vdW-DF2": {"on_each_member's_sign": {"agree": 5, "disagree": 0}, "on_each_pair's_order": {"agree": 10, "disagree": 0}, "mean_difference": 0.29, "mean_absolute_difference_as_percent_of_the_mean_size": 6.9, "mean_absolute_difference_in_changes_between_members_as_percent_of_their_mean_size": 3.2}}}, {"quantity": "the change of work function, in eV", "methods_and_checks": ["Plane-wave PAW DFT in VASP 6.6.1, at 0 K with no vibrations. rev-vdW-DF2 relaxed the structures, and r²SCAN+rVV10, optB88-vdW and BEEF-vdW are single points on those. These calculations missed our marks against measured monolayers, as their changes of work function are off by 69 to 87%, mostly too negative, and their energies are unchecked. A second, harder search of 55 random layers found a packing over 0.1 eV lower for 3 of them, by up to 0.3 eV (16%). It moved their changes of work function, which depend strongly on the packing, by about 0.14 eV (12%) on average, and by up to 1.6 eV."], "members": [{"member": "R–COOH → RCOO* + H*", "rev-vdW-DF2": -1.5, "r²SCAN+rVV10": -1.51, "optB88-vdW": -1.5, "BEEF-vdW": -1.43}, {"member": "R–NH₂ → RNH₂*", "note": "Protons moved as it relaxed. In each cell the molecules have given 2 to the face, where by the equation they give none. The values are of the relaxed structure.", "rev-vdW-DF2": -0.95, "r²SCAN+rVV10": -0.91, "optB88-vdW": -0.94, "BEEF-vdW": -0.85}, {"member": "R–OH → RO* + H*", "rev-vdW-DF2": -0.36, "r²SCAN+rVV10": -0.32, "optB88-vdW": -0.35, "BEEF-vdW": -0.27}, {"member": "R–SH → RS* + H*", "rev-vdW-DF2": -0.72, "r²SCAN+rVV10": -0.7, "optB88-vdW": -0.72, "BEEF-vdW": -0.64}, {"member": "R–SO₃H → RSO₃* + H*", "rev-vdW-DF2": -0.33, "r²SCAN+rVV10": -0.29, "optB88-vdW": -0.33, "BEEF-vdW": -0.25}], "agreement": {"margin": 0.3, "all methods": {"on_each_member's_sign": {"agree": 3, "disagree": 0, "too_close_to_tell": 2}, "on_each_pair's_order": {"agree": 8, "disagree": 0, "too_close_to_tell": 2}}, "r²SCAN+rVV10 against rev-vdW-DF2": {"on_each_member's_sign": {"agree": 4, "disagree": 0, "too_close_to_tell": 1}, "on_each_pair's_order": {"agree": 8, "disagree": 0, "too_close_to_tell": 2}, "mean_difference": 0.026, "mean_absolute_difference_as_percent_of_the_mean_size": 3.9, "mean_absolute_difference_in_changes_between_members_as_percent_of_their_mean_size": 4.1}, "optB88-vdW against rev-vdW-DF2": {"on_each_member's_sign": {"agree": 5, "disagree": 0}, "on_each_pair's_order": {"agree": 8, "disagree": 0, "too_close_to_tell": 2}, "mean_difference": 0.004, "mean_absolute_difference_as_percent_of_the_mean_size": 0.5, "mean_absolute_difference_in_changes_between_members_as_percent_of_their_mean_size": 1.0}, "BEEF-vdW against rev-vdW-DF2": {"on_each_member's_sign": {"agree": 3, "disagree": 0, "too_close_to_tell": 2}, "on_each_pair's_order": {"agree": 8, "disagree": 0, "too_close_to_tell": 2}, "mean_difference": 0.084, "mean_absolute_difference_as_percent_of_the_mean_size": 10.9, "mean_absolute_difference_in_changes_between_members_as_percent_of_their_mean_size": 2.4}}}]}